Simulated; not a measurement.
{"series": "Pairs of Ti on a site of Mg with a defect on a site of Mg in rock-salt MgO, at the charge +2", "what_changes": "the partner", "about": "These values are gathered from the members' own records, and the series may have further members that aren't given here. A pair of members is compared in the methods that have both. The methods disagree on it if two put it in opposite orders, each by more than any stated margin, and it's otherwise too close to tell if one is within that margin. Signs are counted likewise. A percentage is null where the mean size is within the margin. Agreement between methods doesn't show that they're right.", "quantities": [{"quantity": "the relaxation volume with the Fermi level tied to the conduction band's edge, in Å³", "methods_and_checks": ["Plane-wave PAW DFT, from supercells' stresses, with each method on its own lattice. Against measurements, and as a share of their mean size, HSE06 missed the volumes of 12 dopants in Si, Ge, GaAs and diamond by 20% on average, the pressure shifts of 16 levels in Si, Ge, GaAs and InP by 19%, and the traceless dipoles of 6 defects in Si and diamond by 26%, with every clear sign right. Most of those levels' shifts are largely the band's own. No other host was checked, and so no oxide or nitride."], "members": [{"member": "B on a site of Mg", "HSE06": 26.3, "DD-r²SCAN": 26.1, "r²SCAN": 25.4}, {"member": "Ga on a site of Mg", "note": "In the search this pair lay above its separated parts at every Fermi level, so it isn't bound, and would last only while they can't move.", "HSE06": 23.7, "DD-r²SCAN": 23.8, "r²SCAN": 23.0}, {"member": "Sc on a site of Mg", "note": "In the search this pair lay above its separated parts at every Fermi level, so it isn't bound, and would last only while they can't move.", "HSE06": 28.5, "DD-r²SCAN": 29.1, "r²SCAN": 27.8}], "agreement": {"margin": 0.7, "all methods": {"on_each_member's_sign": {"agree": 3, "disagree": 0}, "on_each_pair's_order": {"agree": 3, "disagree": 0}}, "DD-r²SCAN against HSE06": {"on_each_member's_sign": {"agree": 3, "disagree": 0}, "on_each_pair's_order": {"agree": 3, "disagree": 0}, "mean_difference": 0.167, "mean_absolute_difference_as_percent_of_the_mean_size": 1.1, "mean_absolute_difference_in_changes_between_members_as_percent_of_their_mean_size": 16.7}, "r²SCAN against HSE06": {"on_each_member's_sign": {"agree": 3, "disagree": 0}, "on_each_pair's_order": {"agree": 3, "disagree": 0}, "mean_difference": -0.767, "mean_absolute_difference_as_percent_of_the_mean_size": 2.9, "mean_absolute_difference_in_changes_between_members_as_percent_of_their_mean_size": 4.2}}}]}